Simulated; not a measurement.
{"formula": "La6FeCl11", "space_group": "C2/m", "property": "band gap", "method": {"name": "HSE06, without phonons or spin–orbit coupling", "program": "dft", "known_error": "In our tests on 44 magnetic insulators of 3d metals, HSE06 missed the measured gap, mostly an edge of absorption, by 0.7 eV on average, and was usually too wide."}, "notes": ["Whether the gap is direct is judged in the zone of the magnetic cell, which is twice as large as the crystal's primitive cell and folds its bands.", "HSE06 can hold up moments and open a false gap in a compound that is really a metal, as many with one d electron or a mixed valence are.", "The remaining notes are on the crystal's structure and ground state.", "r²SCAN+rVV10 can choose the wrong magnetic order, or give one to a crystal that really has none."], "values": {"band_gap_eV": 0.76, "gap_type": "indirect, but nearly direct", "least_direct_gap_eV": 0.78, "sizes_of_the_largest_moments_within_atomic_spheres_μB": {"Fe": 1.52, "La": 0.11}}, "structure": {"cell": {"a": 10.4, "b": 12.881, "c": 7.407, "beta": 95.76}, "sites": [["La", "4i", 0.1825, 0, 0.2252], ["La", "8j", 0.1418, 0.1541, 0.7685], ["Fe", "2a", 0, 0, 0], ["Cl", "2c", 0, 0, 0.5], ["Cl", "4i", 0.3118, 0, 0.6291], ["Cl", "8j", 0.1223, 0.2187, 0.3598], ["Cl", "8j", 0.1499, 0.3564, 0.9408]], "relaxed_in": "r²SCAN+rVV10", "starting_structure": "a guess, made by putting other elements into another crystal's structure, and relaxing or resizing it with learned potentials"}, "ground_state": {"method": "r²SCAN+rVV10", "program": "dft", "energy_above_hull_meV_per_atom": 0, "band_gap_eV": 0.4, "magnetic_order": "antiferromagnetic"}, "notes_on_the_results": {"notes": ["The moments change markedly in HSE06: one on Fe is 1.52 μB and has turned over, against 0.72 μB in r²SCAN+rVV10."]}, "run_times": {"this_property": ["HSE06 single point with band energies (36 atoms, 9 k-points, bands at 5 k-points, spin-polarised): 50 s on 32 vCPUs (Intel Xeon).", "PBEsol+U single point, 3 runs (36 atoms, 4 k-points, spin-polarised): 30 to 42 s each on 4 vCPUs (Intel Xeon), summing to 1.8 min.", "PBEsol+U search for the lowest filling of the orbitals (36 atoms, 4 k-points, spin-polarised, light settings): 10 min on 4 vCPUs (Intel Xeon).", "PBEsol+U single point (36 atoms, 4 k-points, spin-polarised): 4.4 min on 16 vCPUs (Intel Xeon).", "HSE06 single point (36 atoms, 9 k-points, spin-polarised): 43 s on 32 vCPUs (Intel Xeon).", "Together these used 2.8 vCPU-hours."]}}